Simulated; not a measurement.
{"series": "Core-level shifts of the host's atoms around a guest on a site of Si next to an interstitial C in 4H-SiC", "what_changes": "the guest and the charge, and with them at times the shape or the kind of site", "about": "These values are gathered from the members' own records, and the series may have further members that aren't given here. A pair of members is compared in the methods that have both. The methods disagree on it if two put it in opposite orders, each by more than any stated margin, and it's otherwise too close to tell if one is within that margin. Signs are counted likewise. A percentage is null where the mean size is within the margin. Agreement between methods doesn't show that they're right.", "quantities": [{"quantity": "the C 1s shift of any C that is bonded to H, or else of the defect's own C, or else of the one whose bonds it changes most, or if our count of bonds finds none, of the one within 5.5 Å that has the largest initial-state shift, against its own site in the perfect crystal (or, if it's on none, the mean of the sites), in eV", "methods_and_checks": ["Each is a ΔSCF shift in VASP, with a whole core hole, on r²SCAN's structure in a cell of 160 sites, and is positive for a higher binding energy. A small v is a vacancy. This method missed its lab check: r²SCAN's shifts of hosts' atoms were a mean 56% off those measured for the same bonds at surfaces, at interfaces and in films, mostly too large at charged defects and too small at neutral ones, and its shifts of guests were 89% off. That of Si–H in silicon had the wrong sign, and no metal's line was checked."], "members": [{"member": "Al_Si–C_i(+1)", "note": "The C is part of the defect itself, on no site of C's own or sharing one, and has 1 C at 1.25 Å, 1 Si at 1.81 Å and 1 Al at 2.04 Å. The site of Si that holds Al is of kind 2 of 2, which has 4 C at 1.89 to 1.90 Å in the perfect crystal. The site of C that holds C and C is of kind 2 of 2, which has 4 Si at 1.89 Å in the perfect crystal. With the hole the lowest empty level lies only 0.18 eV in r²SCAN and 0.15 eV in PBEsol above the highest filled one, at this k-point, and the far atoms feel only part of the charge that they do of a hole in the perfect crystal (57% in r²SCAN and 53% in PBEsol). So some charge may have fallen towards that hole, or another final state may lie close by, and this shift is less sure.", "r²SCAN": 1.88, "HSE06": 2.26, "PBEsol": 1.64}, {"member": "Al_Si–C_i(-1)", "note": "The C is part of the defect itself, on no site of C's own or sharing one, and has 1 C at 1.34 Å, 2 Si at 1.78 to 1.87 Å and 1 Al at 2.12 Å. The site of Si that holds Al is of kind 1 of 2, which has 4 C at 1.88 to 1.89 Å in the perfect crystal. The site of C that holds C and C is of kind 1 of 2, which has 4 Si at 1.88 to 1.90 Å in the perfect crystal.", "r²SCAN": -0.55, "HSE06": -0.51, "PBEsol": -0.51}, {"member": "As_Si–C_i(-1)", "note": "The C is part of the defect itself, on no site of C's own or sharing one, and has 1 C at 1.46 Å, 1 As at 1.74 Å and 2 Si at 1.94 to 1.96 Å. The site of Si that holds As is of kind 2 of 2, which has 4 C at 1.89 to 1.90 Å in the perfect crystal.", "r²SCAN": -1.38, "HSE06": -1.46, "PBEsol": -1.22}, {"member": "B_Si–C_i(-1)", "note": "The C is part of the defect itself, on no site of C's own or sharing one, and has 1 B at 1.48 Å and 2 C at 1.60 Å. The site of Si that holds B and C is of kind 1 of 2, which has 4 C at 1.88 to 1.89 Å in the perfect crystal.", "r²SCAN": -0.63, "HSE06": -0.7, "PBEsol": -0.53}, {"member": "Ga_Si–C_i(+1)", "note": "The C is part of the defect itself, on no site of C's own or sharing one, and has 1 C at 1.25 Å, 1 Si at 1.80 Å and 1 Ga at 2.07 Å. The site of Si that holds Ga is of kind 2 of 2, which has 4 C at 1.89 to 1.90 Å in the perfect crystal. The site of C that holds C and C is of kind 2 of 2, which has 4 Si at 1.89 Å in the perfect crystal. With the hole the lowest empty level lies only 0.17 eV in r²SCAN and 0.14 eV in PBEsol above the highest filled one, at this k-point, and the far atoms feel only part of the charge that they do of a hole in the perfect crystal (59% in PBEsol). So some charge may have fallen towards that hole, or another final state may lie close by, and this shift is less sure.", "r²SCAN": 1.96, "HSE06": 2.33, "PBEsol": 1.74}, {"member": "Ga_Si–C_i(-1)", "note": "The C is part of the defect itself, on no site of C's own or sharing one, and has 1 C at 1.35 Å, 2 Si at 1.78 to 1.87 Å and 1 Ga at 2.14 Å. The site of Si that holds Ga is of kind 1 of 2, which has 4 C at 1.88 to 1.89 Å in the perfect crystal. The site of C that holds C and C is of kind 1 of 2, which has 4 Si at 1.88 to 1.90 Å in the perfect crystal.", "r²SCAN": -0.58, "HSE06": -0.54, "PBEsol": -0.52}, {"member": "Mg_Si–C_i(-2)", "note": "The C is part of the defect itself, on no site of C's own or sharing one, and has 1 C at 1.34 Å, 2 Si at 1.77 to 1.85 Å and 1 Mg at 2.17 Å. The site of Si that holds Mg is of kind 1 of 2, which has 4 C at 1.88 to 1.89 Å in the perfect crystal. The site of C that holds C and C is of kind 1 of 2, which has 4 Si at 1.88 to 1.90 Å in the perfect crystal.", "r²SCAN": -1.31, "HSE06": -1.28, "PBEsol": -1.24}, {"member": "Mg_Si–C_i(0)", "note": "The C is part of the defect itself, on no site of C's own or sharing one, and has 1 C at 1.24 Å, 2 Si at 1.88 to 1.91 Å and 1 Mg at 2.26 Å. The site of Si that holds Mg is of kind 1 of 2, which has 4 C at 1.88 to 1.89 Å in the perfect crystal. The site of C that holds C and C is of kind 1 of 2, which has 4 Si at 1.88 to 1.90 Å in the perfect crystal. Another C's initial-state shift in r²SCAN is the other way, -1.11 eV against this one's +1.25. With the hole the far atoms feel only part of the charge that they do of a hole in the perfect crystal (54% in r²SCAN, 58% in HSE06 and 54% in PBEsol). So some charge may have fallen towards that hole, or another final state may lie close by, and this shift is less sure.", "r²SCAN": 1.2, "HSE06": 1.41, "PBEsol": 1.02}, {"member": "P_Si–C_i(-1)", "note": "The C is part of the defect itself, on no site of C's own or sharing one, and has 1 C at 1.46 Å, 1 P at 1.62 Å and 2 Si at 1.93 to 2.08 Å. The site of Si that holds P is of kind 2 of 2, which has 4 C at 1.89 to 1.90 Å in the perfect crystal.", "r²SCAN": -1.53, "HSE06": -1.63, "PBEsol": -1.39}, {"member": "Sc_Si–C_i(+1)", "note": "The C is part of the defect itself, on no site of C's own or sharing one, and has 1 C at 1.26 Å, 1 Si at 1.82 Å and 1 Sc at 2.23 Å. The site of Si that holds Sc is of kind 1 of 2, which has 4 C at 1.88 to 1.89 Å in the perfect crystal. The site of C that holds C and C is of kind 2 of 2, which has 4 Si at 1.89 Å in the perfect crystal.", "r²SCAN": 1.53, "HSE06": 1.92, "PBEsol": 1.32}, {"member": "Sc_Si–C_i(-1)", "note": "The C is part of the defect itself, on no site of C's own or sharing one, and has 1 C at 1.35 Å, 1 Si at 1.72 Å and 1 Sc at 2.10 Å. The site of Si that holds Sc is of kind 1 of 2, which has 4 C at 1.88 to 1.89 Å in the perfect crystal. The site of C that holds C and C is of kind 2 of 2, which has 4 Si at 1.89 Å in the perfect crystal. With the hole the lowest empty level lies only 0.13 eV in r²SCAN and 0.08 eV in PBEsol above the highest filled one, at this k-point. So some charge may have fallen towards that hole, or another final state may lie close by, and this shift is less sure.", "r²SCAN": -0.38, "HSE06": -0.12, "PBEsol": -0.45}, {"member": "Ti_Si–C_i(-2)", "note": "The C is part of the defect itself, on no site of C's own or sharing one, and has 1 C at 1.46 Å, 2 Si at 1.73 to 1.85 Å and 1 Ti at 1.96 Å. The site of Si that holds Ti is of kind 1 of 2, which has 4 C at 1.88 to 1.89 Å in the perfect crystal. The site of C that holds C and C is of kind 1 of 2, which has 4 Si at 1.88 to 1.90 Å in the perfect crystal. With the hole the far atoms feel only part of the charge that they do of a hole in the perfect crystal (62% in PBEsol). So some charge may have fallen towards that hole, or another final state may lie close by, and this shift is less sure.", "r²SCAN": -2.4, "HSE06": -2.43, "PBEsol": -2.19}, {"member": "Ti_Si–C_i(0)", "note": "The C is part of the defect itself, on no site of C's own or sharing one, and has 1 C at 1.34 Å, 1 Si at 1.73 Å and 1 Ti at 2.01 Å. The site of Si that holds Ti is of kind 1 of 2, which has 4 C at 1.88 to 1.89 Å in the perfect crystal. The site of C that holds C and C is of kind 2 of 2, which has 4 Si at 1.89 Å in the perfect crystal. Another C shifts the other way, by -1.04 eV in r²SCAN. With the hole the far atoms feel only part of the charge that they do of a hole in the perfect crystal (54% in r²SCAN, 58% in HSE06 and 54% in PBEsol). So some charge may have fallen towards that hole, or another final state may lie close by, and this shift is less sure.", "r²SCAN": 0.41, "HSE06": 0.69, "PBEsol": 0.28}, {"member": "V_Si–C_i(-1)", "note": "The C is part of the defect itself, on no site of C's own or sharing one, and has 1 C at 1.39 Å and 1 V at 1.63 Å. The site of Si that holds C and V is of kind 1 of 2, which has 4 C at 1.88 to 1.89 Å in the perfect crystal. The site of C that holds C and C is of kind 2 of 2, which has 4 Si at 1.89 Å in the perfect crystal.", "r²SCAN": -1.33, "HSE06": -1.19, "PBEsol": -1.24}], "agreement": {"margin": 0.1, "all methods": {"on_each_member's_sign": {"agree": 14, "disagree": 0}, "on_each_pair's_order": {"agree": 81, "disagree": 0, "too_close_to_tell": 10}}, "HSE06 against r²SCAN": {"on_each_member's_sign": {"agree": 14, "disagree": 0}, "on_each_pair's_order": {"agree": 84, "disagree": 0, "too_close_to_tell": 7}, "mean_difference": 0.133, "mean_absolute_difference_as_percent_of_the_mean_size": 14.2, "mean_absolute_difference_in_changes_between_members_as_percent_of_their_mean_size": 13.1}, "PBEsol against r²SCAN": {"on_each_member's_sign": {"agree": 14, "disagree": 0}, "on_each_pair's_order": {"agree": 81, "disagree": 0, "too_close_to_tell": 10}, "mean_difference": -0.0129, "mean_absolute_difference_as_percent_of_the_mean_size": 11.2, "mean_absolute_difference_in_changes_between_members_as_percent_of_their_mean_size": 11.3}}}, {"quantity": "the Si 2p shift of the defect's own Si, or else of the one whose bonds it changes most, or if our count of bonds finds none, of the one within 5.5 Å that has the largest initial-state shift, against its own site in the perfect crystal (or, if it's on none, the mean of the sites), in eV", "methods_and_checks": ["Each is a ΔSCF shift in VASP, with a whole core hole, on r²SCAN's structure in a cell of 160 sites, and is positive for a higher binding energy. A small v is a vacancy. This method missed its lab check: r²SCAN's shifts of hosts' atoms were a mean 56% off those measured for the same bonds at surfaces, at interfaces and in films, mostly too large at charged defects and too small at neutral ones, and its shifts of guests were 89% off. That of Si–H in silicon had the wrong sign, and no metal's line was checked. In our tests on a few gas molecules, the frozen core of this PAW file for Si made Si 2p shifts about 10% larger than all-electron ΔSCF's in PySCF with bonds to F or Cl, and about 20% with bonds to O."], "members": [{"member": "Al_Si–C_i(+1)", "note": "The Si is on or near a site of its own, 2.6 Å from the nearest part of the defect, and has 4 C at 1.84 to 1.88 Å. It was chosen for its initial-state shift. The site of Si that holds Al is of kind 2 of 2, which has 4 C at 1.89 to 1.90 Å in the perfect crystal. The site of C that holds C and C is of kind 2 of 2, which has 4 Si at 1.89 Å in the perfect crystal.", "r²SCAN": 0.83, "HSE06": 0.9, "PBEsol": 0.76}, {"member": "Al_Si–C_i(+3)", "note": "The Si is on or near a site of its own, 2.7 Å from the nearest part of the defect, and has 3 C at 1.81 to 1.86 Å. The site of Si that holds Al is of kind 1 of 2, which has 4 C at 1.88 to 1.89 Å in the perfect crystal.", "r²SCAN": 1.98, "HSE06": 2.14, "PBEsol": 1.89}, {"member": "Al_Si–C_i(-1)", "note": "The Si is on or near a site of its own, 1.9 Å from the nearest part of the defect, and has 5 C at 1.85 to 1.93 Å. The site of Si that holds Al is of kind 1 of 2, which has 4 C at 1.88 to 1.89 Å in the perfect crystal. The site of C that holds C and C is of kind 1 of 2, which has 4 Si at 1.88 to 1.90 Å in the perfect crystal.", "r²SCAN": -0.6, "HSE06": -0.6, "PBEsol": -0.58}, {"member": "As_Si–C_i(-1)", "note": "The Si is on or near a site of its own, 2.0 Å from the nearest part of the defect, and has 5 C at 1.86 to 1.96 Å. The site of Si that holds As is of kind 2 of 2, which has 4 C at 1.89 to 1.90 Å in the perfect crystal.", "r²SCAN": -0.69, "HSE06": -0.71, "PBEsol": -0.65}, {"member": "B_Si–C_i(+1)", "note": "The Si is on or near a site of its own, 3.1 Å from the nearest part of the defect, and has 4 C at 1.88 to 2.03 Å. It was chosen for its initial-state shift. The site of Si that holds B and C is of kind 1 of 2, which has 4 C at 1.88 to 1.89 Å in the perfect crystal.", "r²SCAN": 0.62, "HSE06": 0.65, "PBEsol": 0.6}, {"member": "Ga_Si–C_i(+1)", "note": "The Si is on or near a site of its own, 2.6 Å from the nearest part of the defect, and has 4 C at 1.85 to 1.87 Å. It was chosen for its initial-state shift. The site of Si that holds Ga is of kind 2 of 2, which has 4 C at 1.89 to 1.90 Å in the perfect crystal. The site of C that holds C and C is of kind 2 of 2, which has 4 Si at 1.89 Å in the perfect crystal.", "r²SCAN": 0.82, "HSE06": 0.88, "PBEsol": 0.75}, {"member": "Ga_Si–C_i(-1)", "note": "The Si is on or near a site of its own, 1.9 Å from the nearest part of the defect, and has 5 C at 1.86 to 1.94 Å. The site of Si that holds Ga is of kind 1 of 2, which has 4 C at 1.88 to 1.89 Å in the perfect crystal. The site of C that holds C and C is of kind 1 of 2, which has 4 Si at 1.88 to 1.90 Å in the perfect crystal.", "r²SCAN": -0.65, "HSE06": -0.64, "PBEsol": -0.63}, {"member": "Mg_Si–C_i(-2)", "note": "The Si is on or near a site of its own, 1.9 Å from the nearest part of the defect, and has 5 C at 1.85 to 1.94 Å. The site of Si that holds Mg is of kind 1 of 2, which has 4 C at 1.88 to 1.89 Å in the perfect crystal. The site of C that holds C and C is of kind 1 of 2, which has 4 Si at 1.88 to 1.90 Å in the perfect crystal.", "r²SCAN": -1.1, "HSE06": -1.1, "PBEsol": -1.06}, {"member": "P_Si–C_i(-1)", "note": "The Si is on or near a site of its own, 2.1 Å from the nearest part of the defect, and has 5 C at 1.84 to 2.08 Å. The site of Si that holds P is of kind 2 of 2, which has 4 C at 1.89 to 1.90 Å in the perfect crystal.", "r²SCAN": -0.65, "HSE06": -0.66, "PBEsol": -0.61}, {"member": "Sc_Si–C_i(+1)", "note": "The Si is on or near a site of its own, 2.6 Å from the nearest part of the defect, and has 4 C at 1.84 to 1.88 Å. It was chosen for its initial-state shift. The site of Si that holds Sc is of kind 1 of 2, which has 4 C at 1.88 to 1.89 Å in the perfect crystal. The site of C that holds C and C is of kind 2 of 2, which has 4 Si at 1.89 Å in the perfect crystal.", "r²SCAN": 0.74, "HSE06": 0.82, "PBEsol": 0.67}, {"member": "Ti_Si–C_i(+2)", "note": "The Si is on or near a site of its own, 1.9 Å from the nearest part of the defect, and has 4 C at 1.84 to 1.89 Å. It was chosen for its initial-state shift. The site of Si that holds Ti is of kind 1 of 2, which has 4 C at 1.88 to 1.89 Å in the perfect crystal. The site of C that holds C and C is of kind 2 of 2, which has 4 Si at 1.89 Å in the perfect crystal.", "r²SCAN": 1.16, "HSE06": 1.24, "PBEsol": 1.08}, {"member": "Ti_Si–C_i(-2)", "note": "The Si is on or near a site of its own, 1.9 Å from the nearest part of the defect, and has 5 C at 1.85 to 1.95 Å. The site of Si that holds Ti is of kind 1 of 2, which has 4 C at 1.88 to 1.89 Å in the perfect crystal. The site of C that holds C and C is of kind 1 of 2, which has 4 Si at 1.88 to 1.90 Å in the perfect crystal.", "r²SCAN": -1.26, "HSE06": -1.27, "PBEsol": -1.19}, {"member": "V_Si–C_i(+3)", "note": "The Si is on or near a site of its own, 2.6 Å from the nearest part of the defect, and has 4 C at 1.83 to 2.31 Å and 1 V at 2.55 Å. The site of Si that holds C is of kind 1 of 2, which has 4 C at 1.88 to 1.89 Å in the perfect crystal.", "r²SCAN": 1.89, "HSE06": 2.04, "PBEsol": 1.8}], "agreement": {"margin": 0.1, "all methods": {"on_each_member's_sign": {"agree": 13, "disagree": 0}, "on_each_pair's_order": {"agree": 67, "disagree": 0, "too_close_to_tell": 11}}, "HSE06 against r²SCAN": {"on_each_member's_sign": {"agree": 13, "disagree": 0}, "on_each_pair's_order": {"agree": 68, "disagree": 0, "too_close_to_tell": 10}, "mean_difference": 0.0462, "mean_absolute_difference_as_percent_of_the_mean_size": 5.2, "mean_absolute_difference_in_changes_between_members_as_percent_of_their_mean_size": 5.3}, "PBEsol against r²SCAN": {"on_each_member's_sign": {"agree": 13, "disagree": 0}, "on_each_pair's_order": {"agree": 67, "disagree": 0, "too_close_to_tell": 11}, "mean_difference": -0.02, "mean_absolute_difference_as_percent_of_the_mean_size": 5.5, "mean_absolute_difference_in_changes_between_members_as_percent_of_their_mean_size": 5.3}}}]}